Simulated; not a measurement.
{"formula": "La2Pt5Ga4", "space_group": "Fmmm", "property": "plasma frequency and Fermi velocity", "method": {"name": "r²SCAN", "program": "The DFT code and BoltzTraP2 26.3.1", "known_error": "In our tests on 28 metals, its plasma frequencies missed the measured ones by 13% in the median and were mostly too high, most of all in the magnets Fe and FeSn, at 1.7 and 2.6 times the measured."}, "notes": ["BoltzTraP2 interpolated the bands from 1197 irreducible k-points. The sums over the Fermi surface are at 300 K, without spin–orbit coupling. The plasma frequency is Drude's, unscreened. All electrons are taken to have one mean free path λ, which isn't calculated. Correlations that make electrons heavier are left out."], "values": {"plasma_frequency_eV": 3.51, "rms_fermi_velocity_1e5_m_per_s": 4.59, "resistivity_times_mean_free_path_1e-16_ohm_m2": 19.5, "lowest_plasma_frequency_eV": 2.5, "highest_plasma_frequency_eV": 4.84, "resistivity_times_mean_free_path_along_best_axis_1e-16_ohm_m2": 11.0, "resistivity_times_mean_free_path_along_worst_axis_1e-16_ohm_m2": 33.1}, "structure": {"cell": {"a": 5.651, "b": 9.736, "c": 15.495}, "sites": [["La", "8i", 0, 0, 0.3685], ["Pt", "4a", 0, 0, 0], ["Pt", "8e", 0.25, 0.25, 0], ["Pt", "8f", 0.25, 0.25, 0.25], ["Ga", "16m", 0, 0.1597, 0.1283]], "relaxed_in": "r²SCAN", "starting_structure": "a guess, made by putting other elements into a known structure and scaling its cell"}, "ground_state": {"method": "r²SCAN", "program": "dft", "energy_above_hull_meV_per_atom": 55, "magnetic_order": "none"}, "notes_on_the_results": {"notes": ["The plasma frequency is 4.84 eV along c, 2.70 along a and 2.50 along b, with a root mean square of 3.51. On their own k-mesh, these sums have 0.43 states per eV and atom at the Fermi level.", "The resistivity times λ is 11.0 × 10⁻¹⁶ Ω m² along c, 30.3 along a and 33.1 along b, with a harmonic mean of 19.5."]}, "run_times": {"this_property": ["r²SCAN single point with band energies, 7 runs (11 atoms, 245 k-points): from 8 s (bands at 72 k-points) to 2.0 min (bands at 1,197 k-points) on 16 vCPUs, summing to 5.3 min.", "BoltzTraP2, band interpolation and Boltzmann transport, 4 runs (11 atoms, 7 bands): from 3 s (72 irreducible k-points) to 7 s (1,197 irreducible k-points) on 4 vCPUs (AMD EPYC), summing to 18 s.", "Together these used 86 vCPU-minutes."]}}